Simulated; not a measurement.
{"material": "Ia-3 Lu₂O₃(100) on Cmcm Gd₃NbO₇(010)", "family": "junctions of semiconductors and insulators", "design": {"substrate": "Gd3NbO7", "film": "Lu2O3", "fit": 1}, "method": "One abrupt interface between two stoichiometric slabs in vacuum, at 0 K, with the film strained to the substrate. Indices are on the axes of each space group's standard setting. Each crystal was relaxed beforehand in r²SCAN+rVV10 in VASP. The learned potential PET-MAD ranked its faces and endings, and with D3 chose the arrangement, and but for magnetic metals and some other magnets set the film's thinning and inner displacements and each slab's far face, which DFT holds as they are. r²SCAN+rVV10 in our DFT code (PAW, 480 eV, dipole correction) relaxed up to 6 Å on each side of the interface, and the same atoms of each slab alone, for up to three pairs of endings. The values are those of the pair with the highest work of separation less the cost of its two cuts, which is the potential's less what the bare slabs gain in DFT. Band edges are those of the unstrained bulk crystals in HSE06, plus any spin–orbit shift from r²SCAN in VASP, lined up by the atoms' potentials in each slab's middle, and followed to the interface along any field there.", "check_against_measurements": {"summary": "The valence offsets were compared with published measurements on 103 pairs, whatever face was measured, and the conduction offsets on 40, many of them derived from measured gaps. They were 0.91 and 0.93 eV off (root mean square). Half of the valence offsets were within 0.38 eV, but 19 missed by over 1 eV, and the worst by 3.9 eV. Sorted afterwards, those with a face that is said to be made neutral by a partly filled plane, or with a warning of a field, did no better than predicting no change, and those with a gap of over 6 eV were about 1.2 eV off. The work and the dipole are unchecked. About a fifth of the library was added after this comparison: most of its magnets, ordered alloys and semimetals, every crystal of over 24 atoms, and those with Pr, Nd or a noble gas.", "properties": {"valence offset": {"bar": "missed, with a mean error in a change of 0.92 eV, against a bar of 0.35 and 1.76 for predicting no change", "least_change_taken_as_resolved": "0.95 eV"}, "conduction offset": {"bar": "missed, with a mean error in a change of 0.70 eV, against a bar of 0.35 and 1.42 for predicting no change", "least_change_taken_as_resolved": "0.95 eV"}}}, "warnings": ["The 4f electrons of Gd and Lu are held in the core, as for a trivalent atom, by pslibrary's PAW files with an added f projector that was set by agreement with VASP.", "Only those faces of Lu₂O₃ that have small cells were tried, so it may have one of lower energy.", "Nothing tests how far the two crystals would react in time, or whether this interface could be grown. Other faces, endings or oxygen contents can give very different values."], "caution": "Some of these results are doubtful; see the notes after them.", "substrate": {"formula": "Gd3NbO7", "space_group": "Cmcm", "face": "(010)", "cells_in_the_ending": 1, "outer_planes_before_relaxing": "O, Gd₂ at 1.4 Å, O₅ at 2.5 Å (the cut goes through a plane of O₆, and leaves it partly filled, with O)", "on_the_relaxed_bare_face": "each element's outermost atom lies at a depth of 0.0 Å for O, 1.3 Å for Gd and 3.5 Å for Nb", "hse06_gap_eV": 4.26, "r2scan_rvv10_gap_without_spin_orbit_coupling_eV": 3.24, "spin_orbit_coupling_included": true, "bare_ionisation_energy_eV": 6.91, "bare_electron_affinity_eV": 2.65}, "film": {"formula": "Lu2O3", "space_group": "Ia-3", "face": "(100)", "cells_in_the_ending": 1, "outer_planes_before_relaxing": "O₂, Lu₂ at 1.2 Å, Lu₂ at 1.6 Å, O₆ at 2.4 Å (the cut goes through a plane of O₈, and leaves it partly filled, with O₂)", "on_the_relaxed_bare_face": "each element's outermost atom lies at a depth of 0.0 Å for O and 1.1 Å for Lu", "note": "The lattice lengths are the unstrained crystal's, and the bare levels the strained film's.", "hse06_gap_eV": 5.72, "r2scan_rvv10_gap_without_spin_orbit_coupling_eV": 4.64, "spin_orbit_coupling_included": true, "bare_ionisation_energy_eV": 7.84, "bare_electron_affinity_eV": 2.13}, "fit": "1 cell of Lu₂O₃(100) on 2 of Gd₃NbO₇(010), with [010] along [10-1], in 111.6 Å² and 336 atoms; the film is strained by +3.8% and +2.6% in the plane and −3.5% along its normal", "values": {"valence_offset_eV": -0.84, "conduction_offset_eV": 0.62, "work_of_separation_J_per_m2": 1.16, "shortest_distance_across_A": 2.09, "interface_dipole_eV": 0.09, "alignment": "straddling (type I), with the lower conduction edge in Gd₃NbO₇ and the higher valence edge in Gd₃NbO₇"}, "standard_errors": {"work_of_separation_J_per_m2": 0.04, "valence_offset_eV": 0.66, "conduction_offset_eV": 0.66, "interface_dipole_eV": 0.2, "shortest_distance_across_A": 0.01}, "definitions": {"valence_offset_eV": "The film's valence edge less the substrate's.", "conduction_offset_eV": "The film's conduction edge less the substrate's.", "work_of_separation_J_per_m2": "The energy to part the interface into two relaxed slabs, with the film still strained.", "shortest_distance_across_A": "The shortest distance between an atom of the substrate and one of the film.", "interface_dipole_eV": "How far joining raises the film's levels against the substrate's, from where a common vacuum level puts them.", "standard_errors": "Rough allowances for tied endings, a field in a slab, charge in r²SCAN's bands or a semimetal's gap on the k-mesh. They aren't statistical, and leave out the method's own error."}, "search": ["the learned potential PET-MAD, with D3's dispersion, relaxed 32 placings of 2 pairs of endings, and has a work of separation of 1.23 J/m² for this one", "Gd₃NbO₇ ends, before relaxing and in one cell of its face, in O, Gd₂ at 1.4 Å, O₅ at 2.5 Å (the cut goes through a plane of O₆, and leaves it partly filled, with O)", "Lu₂O₃ ends, before relaxing and in one cell of its face, in O₂, Lu₂ at 1.2 Å, Lu₂ at 1.6 Å, O₆ at 2.4 Å (the cut goes through a plane of O₈, and leaves it partly filled, with O₂)", "the potential has no spin, and was given Y in place of Gd"], "other_endings": ["in the same DFT with Lu₂O₃ ending in O, Lu₂ at 1.2 Å, Lu₂ at 1.6 Å, O₇ at 2.4 Å (the cut goes through a plane of O₈, and leaves it partly filled, with O), which ranks 0.00 J/m² behind: valence offset +0.48 eV, conduction offset +1.94 eV, dipole −0.31 eV and work of separation 1.25 J/m², with a bare ionisation energy of 6.11 eV for Lu₂O₃ and Lu–O nearest across (its joined cell's furthest atom, of O, moved 2.14 Å; less sure, for states deep in a bare slab's gap, a rearranged joined cell and the start of a reaction or of mixing)", "another pair of endings ties with the first, in this ranking or in the potential's alone, so its values could have come first"], "bonding": "shortest distance across 2.09 Å (Lu–O, the film's atom first); contacts within 1.17 times their covalent radii and 0.7 Å of both atoms' shortest: Lu–O 1.8 per nm² at 2.09 Å, O–Gd 1.8 per nm² at 2.15 Å", "structure": {"cell_A": [[7.429, 7.512, 0.0], [-7.429, 7.512, 0.0], [0.0, 0.0, 60.48]], "symbols": "O Gd Gd O O O O O O Gd Gd Nb Nb O O O O O O O Gd Gd Gd Gd O O O O O O O Gd Gd Nb Nb O O O O O O O Gd Gd Gd Gd O O O O O O O Gd Gd Nb Nb O O O O O O O Gd Gd Gd Gd O O O O O O O Gd Gd Nb Nb O O O O O O Gd Gd O O Gd Gd O O O O O O Gd Gd Nb Nb O O O O O O O Gd Gd Gd Gd O O O O O O O Gd Gd Nb Nb O O O O O O O Gd Gd Gd Gd O O O O O O O Gd Gd Nb Nb O O O O O O O Gd Gd Gd Gd O O O O O O O Gd Gd Nb Nb O O O O O O Gd Gd O O O Lu Lu Lu Lu O O O O O O O O O O Lu Lu Lu Lu Lu Lu Lu Lu O O O O O O O O O O O O Lu Lu Lu Lu Lu Lu Lu Lu O O O O O O O O O O O O Lu Lu Lu Lu Lu Lu Lu Lu O O O O O O O O O O O O Lu Lu Lu Lu Lu Lu Lu Lu O O O O O O O O O O O O Lu Lu Lu Lu Lu Lu Lu Lu O O O O O O O O O O O O Lu Lu Lu Lu Lu Lu Lu Lu O O O O O O O O O O O O Lu Lu Lu Lu Lu Lu Lu Lu O O O O O O O O O O Lu Lu Lu Lu O O", "substrate_atoms": 176, "positions_from_the_learned_potential_A": [[-0.09, 5.63, 7.32], [-1.67, 13.16, 8.65], [1.55, 5.61, 8.58], [3.64, 5.62, 9.35], [-1.64, 7.66, 9.68], [-1.62, 11.15, 9.63], [-5.89, 7.63, 9.58], [1.53, 3.6, 9.6], [-0.03, 5.63, 10.23], [3.73, 3.89, 10.89], [-3.97, 7.41, 10.85], [-0.01, 3.69, 10.76], [7.36, 7.58, 10.77], [-0.0, 1.88, 11.54], [1.55, 7.33, 12.14], [1.43, 4.0, 12.17], [6.2, 7.24, 12.28], [-1.46, 11.48, 12.19], [-3.71, 9.39, 11.95], [3.73, 5.66, 12.2], [1.72, 1.89, 13.24], [-1.72, 9.38, 13.24], [1.94, 5.66, 13.6], [5.48, 5.61, 13.62], [0.0, 1.88, 14.62], [-0.0, 5.63, 14.68], [-5.17, 7.75, 14.74], [2.26, 3.52, 14.74], [-2.26, 7.75, 14.74], [-2.26, 11.03, 14.74], [3.71, 5.63, 15.35], [-0.0, 3.76, 16.05], [7.43, 7.51, 16.05], [3.71, 3.76, 16.05], [-3.71, 7.51, 16.05], [-3.71, 9.39, 16.75], [5.17, 7.27, 17.35], [-2.26, 11.51, 17.35], [2.26, 7.27, 17.35], [2.26, 3.99, 17.35], [0.0, 1.88, 17.41], [-0.0, 5.63, 17.48], [-1.99, 9.39, 18.49], [-5.44, 9.39, 18.49], [-1.72, 13.15, 18.88], [1.72, 5.63, 18.88], [-3.71, 9.39, 19.89], [3.71, 5.63, 19.95], [-1.46, 7.75, 20.02], [-1.46, 11.03, 20.02], [-5.97, 7.75, 20.02], [1.46, 3.52, 20.02], [-0.0, 5.63, 20.62], [3.71, 3.76, 21.32], [-3.71, 7.51, 21.32], [-0.0, 3.76, 21.32], [7.43, 7.51, 21.32], [0.0, 1.88, 22.02], [1.46, 7.27, 22.62], [1.46, 3.99, 22.62], [5.97, 7.27, 22.62], [-1.46, 11.51, 22.62], [-3.71, 9.39, 22.69], [3.71, 5.63, 22.75], [1.78, 1.88, 23.73], [-1.78, 9.39, 23.77], [2.0, 5.62, 24.14], [5.43, 5.64, 24.12], [0.05, 1.84, 25.17], [0.02, 5.62, 25.42], [-4.82, 7.78, 25.0], [2.48, 3.5, 25.08], [-2.11, 7.7, 25.25], [-2.17, 11.08, 25.25], [3.7, 5.65, 25.86], [-0.26, 3.66, 26.45], [7.13, 7.58, 26.48], [3.67, 3.82, 26.61], [-3.72, 7.46, 26.56], [-3.73, 9.39, 27.12], [5.21, 7.36, 27.78], [-2.21, 11.38, 27.83], [2.1, 7.4, 27.87], [2.07, 3.9, 27.66], [-0.13, 1.87, 27.98], [-2.13, 9.36, 28.97], [-5.47, 9.35, 28.49], [-4.24, 9.24, 30.15], [-0.09, 13.15, 7.32], [-1.67, 5.65, 8.65], [1.55, 13.12, 8.58], [-3.79, 5.62, 9.35], [5.79, 7.66, 9.68], [-1.62, 3.64, 9.63], [1.54, 7.63, 9.58], [1.53, 11.12, 9.6], [-0.03, 13.15, 10.23], [-3.7, 3.89, 10.89], [3.46, 7.41, 10.85], [-0.01, 11.2, 10.76], [-0.07, 7.58, 10.77], [-0.0, 9.4, 11.54], [-5.88, 7.33, 12.14], [1.43, 11.51, 12.17], [-1.23, 7.24, 12.28], [-1.46, 3.97, 12.19], [3.72, 9.39, 11.95], [-3.7, 5.66, 12.2], [1.72, 9.4, 13.24], [-1.72, 1.87, 13.24], [-5.49, 5.66, 13.6], [-1.95, 5.61, 13.62], [-0.0, 9.39, 14.62], [-0.0, 13.15, 14.68], [2.26, 7.75, 14.74], [2.26, 11.03, 14.74], [5.17, 7.75, 14.74], [-2.26, 3.52, 14.74], [-3.71, 5.63, 15.35], [-0.0, 11.27, 16.05], [-0.0, 7.51, 16.05], [3.71, 11.27, 16.05], [3.71, 7.51, 16.05], [3.71, 9.39, 16.75], [-2.26, 7.27, 17.35], [-2.26, 3.99, 17.35], [-5.17, 7.27, 17.35], [2.26, 11.51, 17.35], [-0.0, 9.39, 17.41], [-0.0, 13.15, 17.48], [5.44, 9.39, 18.49], [1.99, 9.39, 18.49], [-1.72, 5.63, 18.88], [1.72, 13.15, 18.88], [3.71, 9.39, 19.89], [-3.71, 5.63, 19.95], [5.97, 7.75, 20.02], [-1.46, 3.52, 20.02], [1.46, 7.75, 20.02], [1.46, 11.03, 20.02], [-0.0, 13.15, 20.62], [3.71, 11.27, 21.32], [3.71, 7.51, 21.32], [-0.0, 11.27, 21.32], [-0.0, 7.51, 21.32], [-0.0, 9.39, 22.02], [-5.97, 7.27, 22.62], [1.46, 11.51, 22.62], [-1.46, 7.27, 22.62], [-1.46, 3.99, 22.62], [3.71, 9.39, 22.69], [-3.71, 5.63, 22.75], [1.76, 9.39, 23.74], [-1.77, 1.87, 23.78], [-5.42, 5.65, 24.13], [-1.99, 5.62, 24.12], [0.02, 9.42, 25.15], [0.01, 13.15, 25.41], [2.31, 7.75, 25.2], [2.42, 11.02, 25.13], [5.21, 7.73, 25.23], [-2.17, 3.54, 25.22], [-3.7, 5.62, 25.83], [-0.26, 11.14, 26.52], [-0.2, 7.65, 26.51], [3.58, 11.34, 26.63], [3.55, 7.45, 26.66], [3.64, 9.4, 27.15], [-2.18, 7.39, 27.81], [-2.19, 3.91, 27.75], [-5.39, 7.35, 27.55], [2.09, 11.43, 27.8], [-0.1, 9.4, 27.98], [5.26, 9.4, 28.65], [1.91, 9.46, 28.98], [3.92, 9.56, 30.21], [5.33, 5.73, 53.16], [1.77, 5.71, 53.16], [0.23, 5.43, 51.93], [-0.56, 13.52, 51.93], [-3.88, 5.72, 51.57], [3.55, 5.72, 52.1], [1.42, 12.85, 51.27], [3.49, 3.74, 50.98], [3.6, 7.69, 50.99], [-1.74, 6.11, 51.27], [-0.25, 0.31, 50.96], [-0.09, 3.61, 50.96], [1.51, 5.78, 50.31], [-4.05, 7.39, 50.41], [-1.84, 13.16, 50.32], [-3.7, 4.05, 50.41], [5.36, 7.71, 49.75], [1.74, 3.72, 49.75], [-2.08, 7.47, 49.57], [1.76, 11.47, 49.57], [-1.7, 4.0, 49.63], [-2.42, 11.31, 49.55], [-6.06, 7.43, 49.64], [2.09, 7.64, 49.55], [-5.65, 9.29, 48.67], [-0.05, 7.56, 48.7], [-2.11, 2.14, 48.66], [-0.28, 11.38, 48.7], [-2.3, 5.8, 48.33], [-5.46, 5.63, 48.33], [3.69, 7.27, 48.24], [3.41, 4.15, 48.23], [1.94, 9.59, 48.39], [-0.04, 4.03, 48.11], [7.14, 7.4, 48.12], [-2.26, 9.35, 48.39], [-0.16, 9.47, 47.53], [-0.16, 1.96, 47.44], [-4.14, 9.71, 47.13], [0.05, 12.99, 47.13], [3.81, 9.23, 47.13], [-0.38, 5.95, 47.13], [3.55, 5.71, 46.74], [-3.88, 5.71, 46.77], [1.47, 5.58, 46.06], [3.42, 11.12, 46.07], [-3.74, 7.82, 46.07], [5.63, 5.84, 46.06], [-1.7, 1.86, 45.91], [1.38, 2.05, 45.91], [-0.23, 7.9, 45.91], [-0.09, 11.04, 45.91], [1.63, 13.36, 45.53], [3.42, 7.67, 45.55], [-1.95, 5.57, 45.54], [3.69, 3.76, 45.55], [-2.02, 7.59, 44.63], [1.7, 11.35, 44.63], [5.41, 7.59, 44.63], [1.7, 3.84, 44.63], [-1.79, 11.6, 44.62], [-2.25, 3.59, 44.63], [1.47, 7.34, 44.62], [-5.5, 7.84, 44.63], [1.77, 9.33, 43.72], [7.4, 7.51, 43.7], [-2.09, 9.61, 43.72], [-0.3, 3.91, 43.7], [5.09, 5.81, 43.34], [2.01, 5.62, 43.34], [-3.8, 7.28, 43.34], [-3.95, 4.14, 43.35], [1.92, 2.09, 43.2], [-0.03, 11.58, 43.18], [-0.3, 7.36, 43.18], [5.19, 9.34, 43.2], [-0.16, 1.96, 42.49], [-0.16, 9.47, 42.5], [3.31, 9.72, 42.16], [0.09, 5.46, 42.15], [-3.63, 9.22, 42.16], [-0.41, 13.48, 42.15], [-3.88, 5.71, 41.83], [3.55, 5.71, 41.81], [1.47, 13.09, 41.12], [3.42, 3.6, 41.13], [3.69, 7.82, 41.13], [-1.8, 5.84, 41.12], [-1.7, 9.37, 40.97], [1.38, 9.56, 40.97], [-0.23, 0.39, 40.96], [-0.09, 3.53, 40.97], [1.63, 5.85, 40.59], [-4.01, 7.67, 40.61], [5.48, 5.57, 40.6], [3.69, 11.27, 40.61], [5.41, 7.59, 39.68], [1.7, 3.84, 39.68], [-2.02, 7.59, 39.69], [1.7, 11.35, 39.69], [-1.79, 4.08, 39.68], [-2.25, 11.1, 39.69], [-5.96, 7.34, 39.68], [1.93, 7.84, 39.69], [1.77, 1.82, 38.78], [-0.03, 7.51, 38.76], [5.34, 9.61, 38.78], [-0.3, 11.42, 38.76], [-2.33, 5.81, 38.4], [-5.42, 5.62, 38.4], [3.62, 7.28, 38.4], [3.48, 4.14, 38.4], [1.92, 9.6, 38.26], [-0.03, 4.06, 38.24], [7.13, 7.36, 38.24], [-2.24, 9.34, 38.25], [-0.16, 9.47, 37.58], [-0.16, 1.96, 37.54], [-4.1, 9.69, 37.19], [0.11, 12.98, 37.17], [3.77, 9.25, 37.2], [-0.44, 5.96, 37.17], [3.55, 5.72, 36.79], [-3.88, 5.72, 36.85], [1.47, 5.6, 35.94], [3.4, 11.14, 36.16], [-3.73, 7.8, 36.16], [5.64, 5.83, 35.94], [-1.74, 1.89, 36.01], [1.42, 2.03, 36.01], [-0.31, 7.93, 36.07], [-0.02, 11.01, 36.07], [-5.81, 5.89, 35.63], [3.42, 7.66, 35.63], [-1.95, 5.54, 35.63], [3.68, 3.78, 35.63], [-2.01, 7.49, 34.53], [1.67, 11.45, 34.54], [5.46, 7.74, 34.78], [1.64, 3.7, 34.78], [-1.64, 11.38, 34.77], [-2.36, 3.65, 34.64], [1.3, 7.56, 34.78], [-5.4, 7.79, 34.63], [1.78, 9.38, 33.83], [-0.01, 0.29, 33.92], [-2.12, 9.56, 33.83], [-0.31, 3.63, 33.92], [-3.8, 7.38, 33.3], [-3.97, 4.05, 33.31], [1.98, 2.25, 33.16], [-0.12, 11.5, 33.35], [-0.21, 7.43, 33.35], [5.12, 9.2, 33.17], [-0.16, 1.97, 32.77], [-0.17, 9.47, 32.46], [3.21, 9.82, 32.18], [-3.56, 9.11, 32.15], [-1.71, 9.31, 31.04], [1.37, 9.61, 31.02]], "relaxed_positions_A": [[-0.09, 5.63, 7.32], [-1.67, 13.16, 8.65], [1.55, 5.61, 8.58], [3.64, 5.62, 9.35], [-1.64, 7.66, 9.68], [-1.62, 11.15, 9.63], [-5.89, 7.63, 9.58], [1.53, 3.6, 9.6], [-0.03, 5.63, 10.23], [3.73, 3.89, 10.89], [-3.97, 7.41, 10.85], [-0.01, 3.69, 10.76], [7.36, 7.58, 10.77], [-0.0, 1.88, 11.54], [1.55, 7.33, 12.14], [1.43, 4.0, 12.17], [6.2, 7.24, 12.28], [-1.46, 11.48, 12.19], [-3.71, 9.39, 11.95], [3.73, 5.66, 12.2], [1.72, 1.89, 13.24], [-1.72, 9.38, 13.24], [1.94, 5.66, 13.6], [5.48, 5.61, 13.62], [0.0, 1.88, 14.62], [0.0, 5.63, 14.68], [-5.17, 7.75, 14.74], [2.26, 3.52, 14.74], [-2.26, 7.75, 14.74], [-2.26, 11.03, 14.74], [3.71, 5.63, 15.35], [0.0, 3.76, 16.05], [7.43, 7.51, 16.05], [3.71, 3.76, 16.05], [-3.71, 7.51, 16.05], [-3.71, 9.39, 16.75], [5.17, 7.27, 17.35], [-2.26, 11.51, 17.35], [2.26, 7.27, 17.35], [2.26, 3.99, 17.35], [0.0, 1.88, 17.41], [0.0, 5.63, 17.48], [-1.99, 9.39, 18.49], [-5.44, 9.39, 18.49], [-1.72, 13.15, 18.88], [1.72, 5.63, 18.88], [-3.71, 9.39, 19.89], [3.71, 5.63, 19.95], [-1.46, 7.75, 20.02], [-1.46, 11.03, 20.02], [-5.97, 7.75, 20.02], [1.46, 3.52, 20.02], [0.0, 5.63, 20.62], [3.71, 3.76, 21.32], [-3.71, 7.51, 21.32], [0.0, 3.76, 21.32], [7.43, 7.51, 21.32], [0.0, 1.88, 22.02], [1.46, 7.27, 22.62], [1.46, 3.99, 22.62], [5.97, 7.27, 22.62], [-1.46, 11.51, 22.62], [-3.71, 9.39, 22.69], [3.71, 5.63, 22.75], [1.77, 1.88, 23.74], [-1.77, 9.39, 23.77], [1.99, 5.61, 24.17], [5.43, 5.64, 24.16], [0.04, 1.85, 25.24], [0.01, 5.61, 25.44], [-4.83, 7.79, 25.05], [2.48, 3.49, 25.13], [-2.11, 7.7, 25.29], [-2.17, 11.08, 25.29], [3.71, 5.65, 25.91], [-0.23, 3.66, 26.52], [7.15, 7.58, 26.54], [3.71, 3.81, 26.65], [-3.69, 7.46, 26.61], [-3.7, 9.39, 27.18], [5.2, 7.34, 27.83], [-2.18, 11.39, 27.88], [2.13, 7.38, 27.93], [2.11, 3.91, 27.72], [-0.11, 1.87, 28.08], [-2.1, 9.36, 29.06], [-5.43, 9.35, 28.59], [-4.22, 9.27, 30.29], [-0.09, 13.15, 7.32], [-1.67, 5.65, 8.65], [1.55, 13.12, 8.58], [-3.79, 5.62, 9.35], [5.79, 7.66, 9.68], [-1.62, 3.64, 9.63], [1.54, 7.63, 9.58], [1.53, 11.12, 9.6], [-0.03, 13.15, 10.23], [-3.7, 3.89, 10.89], [3.46, 7.41, 10.85], [-0.01, 11.2, 10.76], [-0.07, 7.58, 10.77], [-0.0, 9.4, 11.54], [-5.88, 7.33, 12.14], [1.43, 11.51, 12.17], [-1.23, 7.24, 12.28], [-1.46, 3.97, 12.19], [3.72, 9.39, 11.95], [-3.7, 5.66, 12.2], [1.72, 9.4, 13.24], [-1.72, 1.87, 13.24], [-5.49, 5.66, 13.6], [-1.95, 5.61, 13.62], [0.0, 9.39, 14.62], [0.0, 13.15, 14.68], [2.26, 7.75, 14.74], [2.26, 11.03, 14.74], [5.17, 7.75, 14.74], [-2.26, 3.52, 14.74], [-3.71, 5.63, 15.35], [0.0, 11.27, 16.05], [0.0, 7.51, 16.05], [3.71, 11.27, 16.05], [3.71, 7.51, 16.05], [3.71, 9.39, 16.75], [-2.26, 7.27, 17.35], [-2.26, 3.99, 17.35], [-5.17, 7.27, 17.35], [2.26, 11.51, 17.35], [0.0, 9.39, 17.41], [0.0, 13.15, 17.48], [5.44, 9.39, 18.49], [1.99, 9.39, 18.49], [-1.72, 5.63, 18.88], [1.72, 13.15, 18.88], [3.71, 9.39, 19.89], [-3.71, 5.63, 19.95], [5.97, 7.75, 20.02], [-1.46, 3.52, 20.02], [1.46, 7.75, 20.02], [1.46, 11.03, 20.02], [0.0, 13.15, 20.62], [3.71, 11.27, 21.32], [3.71, 7.51, 21.32], [0.0, 11.27, 21.32], [0.0, 7.51, 21.32], [0.0, 9.39, 22.02], [-5.97, 7.27, 22.62], [1.46, 11.51, 22.62], [-1.46, 7.27, 22.62], [-1.46, 3.99, 22.62], [3.71, 9.39, 22.69], [-3.71, 5.63, 22.75], [1.74, 9.39, 23.74], [-1.76, 1.87, 23.78], [-5.42, 5.66, 24.17], [-1.99, 5.62, 24.16], [0.02, 9.42, 25.2], [0.01, 13.16, 25.44], [2.25, 7.74, 25.27], [2.35, 11.03, 25.21], [5.17, 7.74, 25.27], [-2.21, 3.52, 25.27], [-3.69, 5.62, 25.89], [-0.18, 11.15, 26.57], [-0.12, 7.65, 26.55], [3.6, 11.33, 26.67], [3.57, 7.45, 26.7], [3.64, 9.39, 27.21], [-2.16, 7.39, 27.86], [-2.19, 3.91, 27.8], [-5.35, 7.34, 27.61], [2.12, 11.43, 27.86], [-0.06, 9.39, 28.05], [5.26, 9.4, 28.75], [1.93, 9.45, 29.08], [3.95, 9.5, 30.37], [5.34, 5.74, 53.18], [1.78, 5.71, 53.18], [0.24, 5.43, 51.95], [-0.55, 13.52, 51.95], [-3.87, 5.72, 51.59], [3.56, 5.72, 52.12], [1.43, 12.85, 51.29], [3.51, 3.74, 51.0], [3.62, 7.7, 51.0], [-1.73, 6.11, 51.29], [-0.23, 0.31, 50.97], [-0.07, 3.61, 50.98], [1.53, 5.79, 50.33], [-4.04, 7.39, 50.43], [-1.83, 13.16, 50.33], [-3.69, 4.05, 50.43], [5.38, 7.71, 49.77], [1.75, 3.72, 49.77], [-2.07, 7.48, 49.58], [1.77, 11.48, 49.59], [-1.68, 4.0, 49.65], [-2.41, 11.31, 49.57], [-6.05, 7.44, 49.65], [2.1, 7.64, 49.57], [-5.63, 9.29, 48.68], [-0.04, 7.57, 48.72], [-2.1, 2.14, 48.68], [-0.26, 11.39, 48.72], [-2.29, 5.8, 48.35], [-5.44, 5.64, 48.35], [3.7, 7.28, 48.25], [3.42, 4.16, 48.25], [1.95, 9.6, 48.4], [-0.02, 4.04, 48.13], [7.15, 7.4, 48.13], [-2.25, 9.35, 48.4], [-0.15, 9.48, 47.55], [-0.15, 1.96, 47.45], [-4.12, 9.72, 47.15], [0.07, 13.0, 47.15], [3.82, 9.23, 47.15], [-0.36, 5.96, 47.15], [3.56, 5.72, 46.76], [-3.86, 5.72, 46.79], [1.49, 5.59, 46.08], [3.43, 11.12, 46.09], [-3.73, 7.83, 46.09], [5.65, 5.85, 46.07], [-1.69, 1.87, 45.93], [1.39, 2.06, 45.93], [-0.22, 7.91, 45.92], [-0.08, 11.04, 45.93], [1.64, 13.37, 45.55], [3.43, 7.67, 45.57], [-1.93, 5.58, 45.55], [3.7, 3.76, 45.57], [-2.01, 7.6, 44.64], [1.71, 11.35, 44.64], [5.42, 7.6, 44.64], [1.71, 3.84, 44.64], [-1.78, 11.6, 44.64], [-2.24, 3.59, 44.65], [1.48, 7.35, 44.64], [-5.49, 7.84, 44.65], [1.78, 9.34, 43.73], [7.42, 7.52, 43.72], [-2.08, 9.61, 43.74], [-0.28, 3.92, 43.72], [5.11, 5.81, 43.36], [2.02, 5.62, 43.36], [-3.79, 7.29, 43.36], [-3.93, 4.15, 43.36], [1.93, 2.09, 43.21], [-0.01, 11.58, 43.2], [-0.28, 7.37, 43.2], [5.2, 9.34, 43.21], [-0.15, 1.96, 42.5], [-0.15, 9.47, 42.52], [3.32, 9.72, 42.17], [0.1, 5.47, 42.17], [-3.62, 9.23, 42.18], [-0.39, 13.48, 42.17], [-3.86, 5.72, 41.84], [3.57, 5.72, 41.83], [1.49, 13.1, 41.13], [3.43, 3.61, 41.15], [3.7, 7.83, 41.15], [-1.78, 5.85, 41.13], [-1.69, 9.38, 40.99], [1.39, 9.57, 40.99], [-0.22, 0.39, 40.98], [-0.08, 3.53, 40.98], [1.64, 5.86, 40.61], [-4.0, 7.67, 40.63], [5.5, 5.58, 40.61], [3.7, 11.28, 40.63], [5.42, 7.6, 39.7], [1.71, 3.84, 39.7], [-2.01, 7.6, 39.7], [1.71, 11.35, 39.7], [-1.78, 4.09, 39.7], [-2.24, 11.1, 39.71], [-5.95, 7.35, 39.7], [1.94, 7.84, 39.71], [1.78, 1.82, 38.79], [-0.01, 7.52, 38.78], [5.35, 9.61, 38.79], [-0.28, 11.43, 38.78], [-2.32, 5.81, 38.42], [-5.41, 5.62, 38.42], [3.64, 7.29, 38.42], [3.5, 4.15, 38.42], [1.93, 9.61, 38.27], [-0.01, 4.07, 38.26], [7.15, 7.37, 38.26], [-2.23, 9.34, 38.27], [-0.15, 9.47, 37.61], [-0.15, 1.96, 37.59], [-4.08, 9.71, 37.23], [0.13, 12.99, 37.21], [3.79, 9.24, 37.23], [-0.43, 5.96, 37.21], [3.57, 5.72, 36.82], [-3.86, 5.72, 36.88], [1.48, 5.61, 35.98], [3.43, 11.14, 36.22], [-3.73, 7.81, 36.21], [5.65, 5.83, 35.98], [-1.73, 1.89, 36.08], [1.43, 2.04, 36.07], [-0.3, 7.92, 36.13], [0.0, 11.03, 36.13], [-5.79, 5.89, 35.68], [3.45, 7.65, 35.67], [-1.94, 5.55, 35.68], [3.68, 3.79, 35.67], [-2.0, 7.51, 34.62], [1.7, 11.44, 34.63], [5.5, 7.75, 34.85], [1.64, 3.68, 34.84], [-1.61, 11.38, 34.84], [-2.34, 3.64, 34.72], [1.31, 7.56, 34.85], [-5.39, 7.8, 34.72], [1.78, 9.38, 33.93], [0.01, 0.33, 33.99], [-2.09, 9.56, 33.92], [-0.3, 3.6, 34.0], [-3.78, 7.41, 33.41], [-3.95, 4.02, 33.42], [1.99, 2.25, 33.25], [-0.09, 11.5, 33.44], [-0.21, 7.45, 33.44], [5.14, 9.19, 33.28], [-0.15, 1.97, 32.83], [-0.15, 9.48, 32.57], [3.23, 9.8, 32.31], [-3.53, 9.13, 32.27], [-1.69, 9.33, 31.17], [1.4, 9.61, 31.16]], "largest_force_eV_per_A": 0.075}, "notes_on_the_results": {"known_limit": "Where our DFT code holds a lanthanide's 4f shell in the core, it uses pslibrary's PAW files with an added f projector. That projector was set by agreement with VASP, so a repeat in VASP isn't wholly independent. ", "warnings": ["Gd₃NbO₇'s bare levels, and so the dipole, are those of its partly filled plane, and may be far from a real surface's. So may the line-up, where the crystals hardly bond.", "Alone, the slab of Lu₂O₃ has states deep in its gap, as a face that isn't fully reconstructed does. Its bare levels, the dipole and the work may therefore be far from a real surface's, and so may the line-up where the crystals hardly bond."]}, "run_times": ["structure search with the learned potential PET-MAD and D3 (336 atoms): 1,294 s on 16 vCPUs (AMD EPYC).", "r²SCAN+rVV10 potentials and edges of a bulk crystal in our DFT code, 2 runs (22 to 40 atoms): 8 to 13 s each on 16 vCPUs (AMD EPYC).", "HSE06 band edges of a bulk crystal in our DFT code, 2 runs (22 to 40 atoms): 48 to 102 s each on 60 vCPUs (AMD EPYC).", "r²SCAN+rVV10 relaxation of a slab in our DFT code, 6 runs (336 atoms): 2,722 to 15,050 s each on 60 vCPUs (Intel Xeon).", "r²SCAN+rVV10 single point of a slab in our DFT code, 2 runs (336 atoms): 852 to 3,009 s each on 60 vCPUs (Intel Xeon).", "r²SCAN+rVV10 relaxation of a slab in our DFT code, 3 runs (160 to 176 atoms): 1,787 to 2,559 s each on 16 vCPUs (Intel Xeon).", "r²SCAN+rVV10 single point of a slab in our DFT code, 3 runs (160 to 176 atoms): 515 to 752 s each on 16 vCPUs (Intel Xeon).", "r²SCAN+rVV10 relaxation of a slab in our DFT code, with no result as it stopped with an error, 12 runs: 2 to 9 s each on 16 vCPUs (AMD EPYC, Intel Xeon).", "r²SCAN+rVV10 single point of a slab in our DFT code, with no result as it stopped with an error, 4 runs: 3 to 4 s each on 16 vCPUs (Intel Xeon)."]}